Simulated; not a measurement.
{"formula": "La4CmN5", "space_group": "I4", "property": "effective masses", "method": {"name": "r²SCAN without spin–orbit coupling or phonons, as the bare bands' conductivity masses, averaged over each edge's carriers at 300 K", "program": "The DFT code and BoltzTraP2 26.3.1", "known_error": "We have no test on magnets or on f bands, whose masses depend strongly on the functional."}, "notes": ["A carrier's mass is the harmonic mean over directions.", "The distance to the next band is the least at one k-point, among the states within 0.1 eV of the edge.", "The moments are held in their order, which a real crystal may have lost at 300 K. Another order, even of nearly the same energy, can halve or double a heavy mass.", "In reality an actinide's 5f bands are much changed by spin–orbit coupling and by correlation, which are left out, so the figures for any edge that is made of them are only a rough guide.", "The remaining notes are on the crystal's structure and ground state.", "Nearly all the compounds of Cm from which the hull is built are copies of like elements' compounds, so a missing competing phase is likelier than usual.", "The ground state's two gaps alone don't show whether spin–orbit coupling has inverted the bands.", "With spin–orbit coupling a gap in r²SCAN is usually too narrow, unless the bands are inverted, so it needn't be nearer the real one than the gap without.", "r²SCAN can choose the wrong magnetic order, or give one to a crystal that really has none."], "caution": "Some of these results are doubtful; see the notes after them.", "values": {"electron_mass_mₑ": 0.25, "electron_masses_by_direction_mₑ": {"in the ab plane": 0.18, "along c": 1.4}, "electron_density_of_states_mass_mₑ": 0.34, "effective_density_of_conduction_states_at_300_K_per_cm3": 4.9e+18, "distance_to_the_next_conduction_band_of_its_spin_eV": 1.09, "hole_mass_mₑ": 0.69, "hole_masses_by_direction_mₑ": {"in the ab plane": 0.51, "along c": 2.2}, "hole_density_of_states_mass_mₑ": 1.9, "effective_density_of_valence_states_at_300_K_per_cm3": 6.6e+19, "distance_to_the_next_valence_band_of_its_spin_eV": 0.0}, "structure": {"cell": {"a": 8.172, "c": 5.469}, "sites": [["La", "8c", 0.1015, 0.299, 0], ["Cm", "2a", 0, 0, 0.4954], ["N", "2a", 0, 0, 0.0763], ["N", "8c", 0.0965, 0.294, 0.5449]], "relaxed_in": "r²SCAN", "starting_structure": "a guess, made by putting other elements into another crystal's structure, with its cell estimated from like compounds, by learned potentials and a fit to DFT's volumes"}, "ground_state": {"method": "r²SCAN", "program": "dft", "energy_above_hull_meV_per_atom": 10, "magnetic_order": "antiferromagnetic"}, "notes_on_the_results": {"notes": ["Spin–orbit coupling, which is left out, takes much of r²SCAN's gap, so the real masses may be far from these, and even several times lighter.", "Two bands of one spin meet at the valence top, to within 5 meV.", "The gap of these bands, 0.37 eV, is well under HSE06's, 0.85, so a light band's mass is probably too light.", "The magnetic cell is twice as large as the crystal's primitive cell. That folds the bands, so the next band can be the same one, brought from another wavevector.", "The remaining notes are on the crystal's structure and ground state.", "In r²SCAN, a gap as narrow as this crystal's is often half the real one, or less."]}, "run_times": {"this_property": ["r²SCAN single point with band energies, 6 runs (20 atoms, 128 k-points, spin-polarised): from 64 s (bands at 28 k-points) to 4.8 min (bands at 320 k-points) on 16 vCPUs, summing to 17 min.", "BoltzTraP2, band interpolation and Boltzmann transport (20 atoms, 18 bands, 665 irreducible k-points): 17 s on 4 vCPUs (AMD EPYC).", "Together these used 4.7 vCPU-hours."]}}